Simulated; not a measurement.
{"property": "binding of a point defect to a dislocation", "host": "Ag", "host_structure": "fcc", "dislocation": "1/2⟨110⟩ edge dislocation", "burgers_vector": "1/2⟨110⟩, 2.87 Å long", "line": "⟨112⟩", "glide_plane": "{111}", "defect": "W in place of Ag", "series": ["Substitutes for Ag, and its vacancy, at the 1/2⟨110⟩ edge dislocation in Ag, by defect", "W in place of Ag at the dislocations of Ag, by dislocation", "Substitutional W at the 1/2⟨110⟩ edge dislocation in fcc elements, by host"], "definition": "The defect's energy in the perfect crystal less that at its best place found at the core, each over the same cell without it, so that a positive value means attraction. The defect is defined by the atoms added and removed, and may take any shape.", "cell": "A periodic cell of 744 atoms, 9.9 Å long along the line, has two straight dislocations of opposite sign. Each lies 25 Å from the nearest other, and the cell was strained to cancel its mean normal stresses across the line, which leaves shear stresses of up to 0.5 GPa. Like dislocations repeat every 45 Å on a glide plane, which makes a split or spread core narrower than a lone one. One dislocation takes the defect.", "method": "Plane-wave PAW DFT in our DFT code, at 0 K, with no vibrations or spin–orbit coupling. Every run has a cutoff of 330 eV (the middle of its fade, and below the program's default for many elements), with our DFT code's larger frozen core for Ag, and Gaussian smearing of 0.25 eV. PBEsol relaxed the structures, at its own lattice. The values in r²SCAN and RPBE are single points on those, scaled to each one's own volume. Each supercell's energy follows our DFT code's search for lower electronic states, magnetic ones included. The reference is a perfect supercell of 288 atoms with the same length along the line. Forces are under 0.02 eV/Å, with the atoms over 11 Å across the line from the defect held, on a 1×1×2 k-mesh that is shifted by a quarter step. Half-shifted meshes of 2×2×6 and 3×3×6 in the two cells, run from the same moments with no new search, change PBEsol's binding by -0.09 eV, which is added to each method's value. They also decide between places within 0.08 eV.", "search": "At the core the learned potential PET-MAD made 39 relaxations, from unlike sites and from random leaps. DFT relaxed 6 structures: the lowest of those and some sites picked for their strain or bonding. The perfect crystal was searched likewise, with 1 in DFT.", "known_errors": "This kind of calculation narrowly missed its check against measurements. r²SCAN gave 9 of 13 bindings within a factor of 1.5 (median error 18%), while H in Al, N in Fe, O in Ta and Ag in Al were 36 to 70% too weak. Differences between like cases had 13 of 16 signs right, but a median error of 53%, where 50% was allowed. That covers only the hosts Al, Fe, Ni, Cu, Ag, Ta and W. In a test with embedded-atom potentials, this cell bound a vacancy 16% more strongly in Al and 26% more strongly in Cu than a cell over twice as wide. In 5 DFT repeats, a line at least half as long again changed the binding by 0.015 eV (3%) on average. In 11 random cases, a search twice as wide and from another seed changed none by over 0.03 eV (3%). On nine bindings in Al, Cu, Mo and W, eight of them in smaller cells, r²SCAN in VASP differed by 0.012 eV (2%) on average, and by at most 0.035 eV (9%). On 27 in Al, Nb and Ta it differed by 0.029 eV (4%) on average, and most for Fe, whose moments differed too: by 0.12 eV (14%) in Ta, and by 0.23 eV in Nb, where our DFT code found no binding. In 58 tests of r²SCAN, PBEsol and RPBE on small cells, these settings gave forces within 0.5% of those at 600 eV with the default cores.", "doubts": ["Some of these results are doubtful; see the notes after them."], "binding_energy_eV": {"PBEsol": -0.01, "r²SCAN": -0.02, "RPBE": -0.02}, "agreement": "At least one is within 0.03 eV of zero, so the sign is unsure. They span 0.01 eV, or 60% of their mean size.", "by_place": {"about": "PBEsol's binding at each unlike place that it relaxed, on the relaxations' mesh, plus the finer meshes' change of the best place's binding. So the other rows can be 0.1 eV off.", "columns": ["x from the core's middle (Å)", "y", "the clean site's volume (% over the crystal's)", "nearest atoms", "binding (eV)"], "rows": [[-2.8, -5.6, -1.3, "12 Ag at 2.78–2.88 Å", -0.01], [18.1, -0.4, 0.0, "12 Ag at 2.83–2.85 Å", -0.01, "between the dislocations"], [-5.5, -3.2, -2.1, "12 Ag at 2.77–2.86 Å", -0.02], [0.0, -0.9, -1.4, "12 Ag at 2.74–2.92 Å", -0.11], [-5.4, -0.9, -2.0, "11 Ag at 2.72–2.87 Å", -0.11], [-6.2, 1.5, 5.7, "13 Ag at 2.76–3.42 Å", -0.18]]}, "structures_in_PBEsol": {"about": "Of the main states. Atoms are given in Å from the guest, with z along the line, and at the core y normal to {111}. The crystal's nearest neighbours are 2.87 Å apart. A Löwdin charge depends on its basis, and suits only a comparison of the two places.", "clean_core": {"atoms_unlike_the_crystal's_by_common_neighbour_analysis_in_4.96_ang_of_line": {"hcp": 12, "other": 9}}, "at_the_core": {"ang_from_the_core's_middle": 6.3, "side": "the extra half-plane's (compressed)", "clean_site's_Voronoi_volume_percent_over_the_crystal's": -1.3, "nearest_atoms": "12 Ag at 2.78–2.88 Å", "ang_off_its_site": 0.0, "host_atoms_that_moved_over_0.3_bonds": 0, "Lowdin_charge_e": -0.38, "moment_added_to_the_cell_muB": 0.0, "atoms": ["W 0.00 0.00 0.00", "Ag 2.78 -0.01 -0.02", "Ag -2.78 0.03 0.04", "Ag -1.39 0.01 -2.44", "Ag 1.39 0.00 2.45", "Ag -1.36 2.35 0.82", "Ag 1.38 -0.01 -2.48", "Ag -1.41 -2.33 -0.80", "Ag 1.40 2.35 0.77", "Ag -1.38 0.02 2.48", "Ag 1.37 -2.35 -0.83", "Ag -0.02 -2.34 1.64", "Ag 0.02 2.34 -1.67", "Ag -2.76 2.40 -1.63", "Ag 2.79 -2.39 1.65", "Ag -2.83 -2.33 1.70", "Ag 0.02 2.38 3.28", "Ag 2.80 2.38 -1.73", "Ag -0.02 -2.38 -3.31"]}, "in_the_perfect_crystal": {"nearest_atoms": "12 Ag at 2.83–2.85 Å", "ang_off_its_site": 0.0, "host_atoms_that_moved_over_0.3_bonds": 0, "Lowdin_charge_e": -0.36, "moment_added_to_the_cell_muB": 0.0, "atoms": ["W 0.00 0.00 0.00", "Ag 0.00 -2.32 1.63", "Ag 0.00 2.32 -1.63", "Ag 2.84 0.00 0.00", "Ag -2.84 0.00 0.00", "Ag -1.41 0.00 2.46", "Ag 1.41 0.00 -2.46", "Ag 1.42 -2.32 -0.83", "Ag -1.42 2.32 0.83", "Ag -1.42 -2.32 -0.83", "Ag 1.42 2.32 0.83", "Ag 1.42 0.00 2.46", "Ag -1.42 0.00 -2.46", "Ag 2.88 -2.35 1.65", "Ag -2.87 -2.35 1.66", "Ag -2.88 2.35 -1.65", "Ag 2.87 2.35 -1.66", "Ag 0.00 2.35 3.33", "Ag 0.00 -2.35 -3.33"]}}, "notes_on_the_results": {"doubts": ["The defect's moment at the core is 1.8 μB in r²SCAN and 1.7 μB in RPBE, but its structure was relaxed with 0.0.", "The defect's moment in the perfect crystal is 2.0 μB in r²SCAN and 1.9 μB in RPBE, but its structure was relaxed with 0.0.", "The defect is hardly bound or is repelled, so the value is only that of the best place tried, 6 Å from the core's middle, and would tend to zero farther out."]}, "run_times": ["PBEsol relaxation of the host alone in the dipole's cell, with a search for lower electronic states, in our DFT code (744 atoms): 207 s on one H200.", "a search of a defect's sites and shapes, with the learned potential PET-MAD, 2 runs (288 to 744 atoms): 95 to 159 s each on 16 vCPUs (AMD EPYC, Intel Xeon).", "PBEsol relaxation of the defect in the dipole's cell, with a search for lower electronic states, in our DFT code, 6 runs (744 atoms): 265 to 297 s each on one H100.", "PBEsol single point of the host alone in the dipole's cell, on a finer mesh, in our DFT code (744 atoms): 96 s on one H200.", "PBEsol single point of the defect in the dipole's cell, on a finer mesh, in our DFT code, 2 runs (744 atoms): 245 s each on one H100.", "r²SCAN single point of the defect in the dipole's cell, with a search for lower electronic states, in our DFT code (744 atoms): 514 s on one H100.", "r²SCAN single point of the host alone in the dipole's cell, with a search for lower electronic states, in our DFT code (744 atoms): 300 s on one H100.", "RPBE single point of the defect in the dipole's cell, with a search for lower electronic states, in our DFT code (744 atoms): 341 s on one H100.", "RPBE single point of the host alone in the dipole's cell, with a search for lower electronic states, in our DFT code (744 atoms): 197 s on one H200.", "PBEsol relaxation of the host alone in the perfect supercell, with a search for lower electronic states, in our DFT code (288 atoms): 394 s on 32 vCPUs (AMD EPYC).", "PBEsol relaxation of the defect in the perfect supercell, with a search for lower electronic states, in our DFT code (288 atoms): 38 s on one H100.", "PBEsol single point of the host alone in the perfect supercell, on a finer mesh, in our DFT code (288 atoms): 27 s on one H200.", "PBEsol single point of the defect in the perfect supercell, on a finer mesh, in our DFT code (288 atoms): 32 s on one H100.", "r²SCAN single point of the defect in the perfect supercell, with a search for lower electronic states, in our DFT code (288 atoms): 65 s on one H100.", "r²SCAN single point of the host alone in the perfect supercell, with a search for lower electronic states, in our DFT code (288 atoms): 821 s on 32 vCPUs (AMD EPYC).", "RPBE single point of the defect in the perfect supercell, with a search for lower electronic states, in our DFT code (288 atoms): 40 s on one H100.", "RPBE single point of the host alone in the perfect supercell, with a search for lower electronic states, in our DFT code (288 atoms): 510 s on 32 vCPUs (AMD EPYC)."]}